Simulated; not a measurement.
{"series": "Thermal ALD on Al₃Sc(111) from Sc(Me-amd)Cp2", "what_changes": "the co-reactant", "about": "These values are gathered from the members' own records, and the series may have further members that aren't given here. A pair of members is compared in the methods that have both. The methods disagree on it if two put it in opposite orders, each by more than any stated margin, and it's otherwise too close to tell if one is within that margin. Signs are counted likewise. A percentage is null where the mean size is within the margin. Agreement between methods doesn't show that they're right.", "quantities": [{"quantity": "the width of the film's window of self-limited growth up to 400 °C, in K (25 for each temperature in it)", "methods_and_checks": ["Our own mean-field simulations of thermal ALD on one face of the film, every 25 °C from 50 to 650 °C, with rate constants from plane-wave DFT: rev-vdW-DF2's structures and vibrations, and each functional's single points. Doses are 10 Pa of the precursor for 2 s and 100 Pa of each co-reactant for 10 s. optB88-vdW is close kin to rev-vdW-DF2, and RPBE has no dispersion, which can give a molecule a false barrier to landing. The model has only the film's own surface and buries free carbon only where a quantity says so, so it can miss the decomposition that ends a real window. It assumes that by-products never return, so that an uphill cycle can run, that a dose of Si or B limits itself, and that just one layer of a compound film can react in a cycle, and mixes freely. It also assumes that H and a co-reactant's own species don't crowd the precursor's, though in DFT's layers they do. Many windows rest on that, so a note gives rev-vdW-DF2's value with shared crowding where it differs. Each cycle has its own list of steps, whose choice can change a carbon-bearing precursor's growth hundreds of times, and decide whether there is any. A full layer can jam, since a step's products need their whole size in it, which can give a false lack of growth. Growth can be very sensitive to those sizes: making one residue 7% smaller cut one cycle's a hundredfold, and giving fragments that differ only in H their own sizes, in place of one, moved some onsets by over 200 K, in several functionals alike. Growth counts as the film's where it's near its composition, the precursor doesn't go on depositing with its residues, and no one foreign solid stays favoured, with over one atom a nm² of its foreign elements on the face, through all the doses (in unlimited growth, the precursor's) of the last cycle, or of most of the last ones where they swing. One usually is after some dose, so a real film may be impure. Growth doesn't count as self-limited where a longer dose of the precursor, or of a co-reactant with Al or Zn, was found to raise the deposit steeply, to several layers. All four functionals put every checked deposition from a halide, a carbonyl or RuO4 too far uphill, by about half of its enthalpy's mean size, so a lack of growth, or etching, may be false even where they agree. This model missed our pass mark against published processes (70% of each outcome right, and temperatures within 50 K, better than guessing their median and 75% in order). So did an earlier version, whose cases guided its changes. It ran at its own doses, on flat faces, and is fitted to no case, but wasn't built blind to any. Growth counted, self-limited or not, at any temperature that the paper tried, unless one foreign solid stayed favoured. The figures are rev-vdW-DF2's. Its new cases are too few for a pass. Of 6 processes that grew the metal, it grew it in 3, but all of those are just old cases with one more dose. In 6 that grew an oxide or a nitride, it grew no metal, but nothing else either. For 7 precursors, its temperatures of decomposition were a mean 219 K from the published ones (42% of the absolute temperature; +162 K with its sign), or 120 K (23%; +40 K) if their carbon can become graphite, against 85 K for guessing their median. Many of the published ones are only upper bounds, and one is disputed. On the old cases, which are no test of the changes, it grew the metal in 19 of the 24 that did (RPBE in 4, and rev-vdW-DF2 in 2 if every adsorbate crowds every other), and wrongly in 3 of the 11 that didn't. It was off by 78 K (16%; +58 K) in 18 lowest reported temperatures of growth, against 47 K for guessing, and by 267 K (50%; +255 K) in 8 of decomposition, or 126 K (24%; +37 K) with graphite, against 86 K. Temperatures outside 50 to 650 °C count as those ends, and without graphite 9 of the 15 precursors didn't decompose below 650 °C. Most of the processes that grew the metal burn the ligands of Ru, Rh or Ir, and none confirms the model's growth from a chloride, or of a silicide or an aluminide. The model also missed our pass mark on published processes for Co, Cu, Ni, Pt, W and four nitrides, with no silicide or aluminide among them. They were listed beforehand, but the model was then changed after runs on closely related cycles, and a few weren't calculated. In rev-vdW-DF2 it grew the metal in 13 of 15 that did (7 if every adsorbate crowds every other, and 4 in RPBE), though two of those were only a Cu precursor's own decomposition. The count stayed at 13 until more of nitrogen's steps were added, which made it 14, but that came after these results had been seen, so the gain is no test. It grew the metal in just 2 of 12 more that had been set aside as poorer tests. It grew a conducting nitride in 2 of 10 that did, and only from 450 °C. Of 28 that gave an oxide, another nitride or nothing, it wrongly grew the conductor in 11 (4 with that crowding), and nothing in 14. With O₂ or O₃ as the only co-reactant, all 12 processes of Co, Cu, Ni and W really gave oxides, but it gave the metal in 7. It was off by a mean 122 K (23% of the absolute temperature; +89 K with its sign) in 11 lowest reported temperatures of growth, most of all on the nitrides, against 79 K for guessing their median. In 11 temperatures of decomposition, many only bounds and none on Cu or Ni, it was off by 264 K (51%; +264 K), or 135 K (26%; +84 K) with graphite, against 66 K. Those figures count as 650 °C the 2 that didn't grow below that, and the 7 that didn't decompose (1 with graphite)."], "members": [{"member": "Al(C2H5)3", "note": "The precursor's carbon has no sink in the model's main runs, so any that stays shuts the face, and limits the growth by assumption. A lack of deposition by the precursor alone, or a window's upper end, is therefore no sign that it's stable. In the other limit, if its carbon can also become graphite with no barrier, which may be too easy, the precursor alone first goes on depositing at 575 °C in rev-vdW-DF2. Only bare C atoms and chains become graphite, so any other fragments can jam the face, and delay that by over 100 K.", "rev-vdW-DF2": 0.0, "r²SCAN+rVV10": 0.0, "optB88-vdW": 0.0, "RPBE": 0.0}, {"member": "Al(CH3)2Cl and then H2", "note": "The precursor's carbon has no sink in the model's main runs, so any that stays shuts the face, and limits the growth by assumption. A lack of deposition by the precursor alone, or a window's upper end, is therefore no sign that it's stable. In the other limit, if its carbon can also become graphite with no barrier, which may be too easy, the precursor alone first goes on depositing at 575 °C in rev-vdW-DF2. Only bare C atoms and chains become graphite, so any other fragments can jam the face, and delay that by over 100 K. Up to 400 °C the film is etched as ScCl3 in only some functionals (200 to 400 °C in RPBE), so that may be their error. At 200 °C that gas's vapour pressure is about 1e-9 Pa in rev-vdW-DF2, 1e-12 Pa in r²SCAN+rVV10, 1e-11 Pa in optB88-vdW and 1e4 Pa in RPBE. Near or below the simulated amounts of N*, DFT's layers rebuild the face or react, so their saturation is unsure, and a real face may go on reacting.", "rev-vdW-DF2": 0.0, "r²SCAN+rVV10": 0.0, "optB88-vdW": 0.0, "RPBE": 0.0}, {"member": "Al(CH3)3", "note": "The precursor's carbon has no sink in the model's main runs, so any that stays shuts the face, and limits the growth by assumption. A lack of deposition by the precursor alone, or a window's upper end, is therefore no sign that it's stable. In the other limit, if its carbon can also become graphite with no barrier, which may be too easy, the precursor alone first goes on depositing at 575 °C in rev-vdW-DF2. Only bare C atoms and chains become graphite, so any other fragments can jam the face, and delay that by over 100 K.", "rev-vdW-DF2": 0.0, "r²SCAN+rVV10": 0.0, "optB88-vdW": 0.0, "RPBE": 0.0}, {"member": "Al(CH3)3 and then H2", "note": "The precursor's carbon has no sink in the model's main runs, so any that stays shuts the face, and limits the growth by assumption. A lack of deposition by the precursor alone, or a window's upper end, is therefore no sign that it's stable. In the other limit, if its carbon can also become graphite with no barrier, which may be too easy, the precursor alone first goes on depositing at 575 °C in rev-vdW-DF2. Only bare C atoms and chains become graphite, so any other fragments can jam the face, and delay that by over 100 K. Near or below the simulated amounts of N*, DFT's layers rebuild the face or react, so their saturation is unsure, and a real face may go on reacting.", "rev-vdW-DF2": 0.0, "r²SCAN+rVV10": 0.0, "optB88-vdW": 0.0, "RPBE": 0.0}, {"member": "Al(CH3CH(CH2)CH3)3", "note": "The precursor's carbon has no sink in the model's main runs, so any that stays shuts the face, and limits the growth by assumption. A lack of deposition by the precursor alone, or a window's upper end, is therefore no sign that it's stable. In the other limit, if its carbon can also become graphite with no barrier, which may be too easy, the precursor alone first goes on depositing at 575 °C in rev-vdW-DF2. Only bare C atoms and chains become graphite, so any other fragments can jam the face, and delay that by over 100 K. Near or below the simulated amounts of N*, DFT's layers rebuild the face or react, so their saturation is unsure, and a real face may go on reacting.", "rev-vdW-DF2": 0.0, "r²SCAN+rVV10": 0.0, "optB88-vdW": 0.0, "RPBE": 0.0}, {"member": "Al(N(CH3)2)3 and then H2", "note": "The precursor's carbon has no sink in the model's main runs, so any that stays shuts the face, and limits the growth by assumption. A lack of deposition by the precursor alone, or a window's upper end, is therefore no sign that it's stable. In the other limit, if its carbon can also become graphite with no barrier, which may be too easy, the precursor alone first goes on depositing at 575 °C in rev-vdW-DF2. Only bare C atoms and chains become graphite, so any other fragments can jam the face, and delay that by over 100 K. Near or below the simulated amounts of N*, DFT's layers rebuild the face or react, so their saturation is unsure, and a real face may go on reacting.", "rev-vdW-DF2": 0.0, "r²SCAN+rVV10": 0.0, "optB88-vdW": 0.0, "RPBE": 0.0}, {"member": "AlCl3 and then H2", "note": "The precursor's carbon has no sink in the model's main runs, so any that stays shuts the face, and limits the growth by assumption. A lack of deposition by the precursor alone, or a window's upper end, is therefore no sign that it's stable. In the other limit, if its carbon can also become graphite with no barrier, which may be too easy, the precursor alone first goes on depositing at 575 °C in rev-vdW-DF2. Only bare C atoms and chains become graphite, so any other fragments can jam the face, and delay that by over 100 K. ScCl3 leaves as fast as its vapour pressure in the model allows at 275 to 325 °C in rev-vdW-DF2; 325 to 375 °C in optB88-vdW. That rate is an upper bound, and the pressure can be several powers of ten off, so any etching, onset or end of growth there is unsure. In rev-vdW-DF2 at 325 to 400 °C a dose converts or removes nearly all of the main solid in the one layer within reach, so with a deeper reach it might go on. Near or below the simulated amounts of Cl* and N*, DFT's layers rebuild the face or react, so their saturation is unsure, and a real face may go on reacting.", "rev-vdW-DF2": 0.0, "r²SCAN+rVV10": 0.0, "optB88-vdW": 0.0, "RPBE": 0.0}, {"member": "AlH(CH3)2", "note": "The precursor's carbon has no sink in the model's main runs, so any that stays shuts the face, and limits the growth by assumption. A lack of deposition by the precursor alone, or a window's upper end, is therefore no sign that it's stable. In the other limit, if its carbon can also become graphite with no barrier, which may be too easy, the precursor alone first goes on depositing at 575 °C in rev-vdW-DF2. Only bare C atoms and chains become graphite, so any other fragments can jam the face, and delay that by over 100 K.", "rev-vdW-DF2": 0.0, "r²SCAN+rVV10": 0.0, "optB88-vdW": 0.0, "RPBE": 0.0}, {"member": "AlH3(N(CH3)3)", "note": "The precursor's carbon has no sink in the model's main runs, so any that stays shuts the face, and limits the growth by assumption. A lack of deposition by the precursor alone, or a window's upper end, is therefore no sign that it's stable. In the other limit, if its carbon can also become graphite with no barrier, which may be too easy, the precursor alone first goes on depositing at 575 °C in rev-vdW-DF2. Only bare C atoms and chains become graphite, so any other fragments can jam the face, and delay that by over 100 K. At 400 °C in rev-vdW-DF2 the cycles don't settle, but swing, and their mean is given. Such swings need the model's uniform layer, and may not be real. Near or below the simulated amounts of N*, DFT's layers rebuild the face or react, so their saturation is unsure, and a real face may go on reacting.", "rev-vdW-DF2": 0.0, "r²SCAN+rVV10": 0.0, "optB88-vdW": 0.0, "RPBE": 0.0}, {"member": "AlI3 and then H2", "note": "The precursor's carbon has no sink in the model's main runs, so any that stays shuts the face, and limits the growth by assumption. A lack of deposition by the precursor alone, or a window's upper end, is therefore no sign that it's stable. In the other limit, if its carbon can also become graphite with no barrier, which may be too easy, the precursor alone first goes on depositing at 575 °C in rev-vdW-DF2. Only bare C atoms and chains become graphite, so any other fragments can jam the face, and delay that by over 100 K. ScI3 leaves as fast as its vapour pressure in the model allows at 250 to 300 °C in rev-vdW-DF2; 300 to 375 °C in optB88-vdW. That rate is an upper bound, and the pressure can be several powers of ten off, so any etching, onset or end of growth there is unsure. In rev-vdW-DF2 at 325 to 400 °C a dose converts or removes nearly all of the main solid in the one layer within reach, so with a deeper reach it might go on. Near or below the simulated amounts of N*, DFT's layers rebuild the face or react, so their saturation is unsure, and a real face may go on reacting.", "rev-vdW-DF2": 0.0, "r²SCAN+rVV10": 0.0, "optB88-vdW": 0.0, "RPBE": 0.0}], "agreement": {"margin": 25.0, "all methods but RPBE": {"on_each_member's_sign": {"agree": 0, "disagree": 0, "too_close_to_tell": 10}, "on_each_pair's_order": {"agree": 0, "disagree": 0, "too_close_to_tell": 45}}, "all methods": {"on_each_member's_sign": {"agree": 0, "disagree": 0, "too_close_to_tell": 10}, "on_each_pair's_order": {"agree": 0, "disagree": 0, "too_close_to_tell": 45}}, "r²SCAN+rVV10 against rev-vdW-DF2": {"on_each_member's_sign": {"agree": 0, "disagree": 0, "too_close_to_tell": 10}, "on_each_pair's_order": {"agree": 0, "disagree": 0, "too_close_to_tell": 45}, "mean_difference": 0.0, "mean_absolute_difference_as_percent_of_the_mean_size": null, "mean_absolute_difference_in_changes_between_members_as_percent_of_their_mean_size": null}, "optB88-vdW against rev-vdW-DF2": {"on_each_member's_sign": {"agree": 0, "disagree": 0, "too_close_to_tell": 10}, "on_each_pair's_order": {"agree": 0, "disagree": 0, "too_close_to_tell": 45}, "mean_difference": 0.0, "mean_absolute_difference_as_percent_of_the_mean_size": null, "mean_absolute_difference_in_changes_between_members_as_percent_of_their_mean_size": null}, "RPBE against rev-vdW-DF2": {"on_each_member's_sign": {"agree": 0, "disagree": 0, "too_close_to_tell": 10}, "on_each_pair's_order": {"agree": 0, "disagree": 0, "too_close_to_tell": 45}, "mean_difference": 0.0, "mean_absolute_difference_as_percent_of_the_mean_size": null, "mean_absolute_difference_in_changes_between_members_as_percent_of_their_mean_size": null}}}]}